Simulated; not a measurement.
{"formula": "V2CSe2", "space_group": "R-3m", "property": "altermagnetism and spin splitting", "method": {"name": "r²SCAN+rVV10", "program": "dft", "known_error": "Its classing of a given order agreed with a second analysis for all 137 antiferromagnets in our tests, so it is as sure as the calculated order and structure."}, "caution": "The crystal's structure or ground state is in some doubt; see the notes after the results.", "values": {"is_altermagnet": false, "largest_spin_moment_within_a_sphere_μB": 0.21}, "structure": {"cell": {"a": 3.12, "c": 26.925}, "sites": [["V", "6c", 0, 0, 0.3724], ["C", "3a", 0, 0, 0], ["Se", "6c", 0, 0, 0.2306]], "relaxed_in": "r²SCAN+rVV10", "starting_structure": "a guess, made by putting other elements into a structure that a learned potential had relaxed, and scaling its cell"}, "ground_state": {"method": "r²SCAN+rVV10", "program": "dft", "energy_above_hull_meV_per_atom": 108, "magnetic_order": "antiferromagnetic", "kind_of_order_is_decided_in_this_method": false}, "notes_on_the_results": {"notes": ["In the calculated order, spins are opposed in 1/3 of the V–V pairs at 2.77 Å and in 2/3 at 3.12 Å. The real crystal's pattern can be another.", "It isn't an altermagnet, since a translation takes one spin's atoms to the other's, which makes the two spins' bands the same at every k-point. None of the orders that were searched is one.", "The remaining notes are on the crystal's structure and ground state.", "The magnetic order is undecided, since the lowest states are too close to rank with confidence. DFT often gives a metal weak moments that the real one lacks, so this one's may not be real."]}}